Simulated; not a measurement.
{"material": "Fm-3m Pd(110) on F-43m AlP(110)", "family": "metals on semiconductors and insulators", "design": {"substrate": "AlP", "film": "Pd", "fit": 1}, "method": "One abrupt interface between two stoichiometric slabs in vacuum, at 0 K, with the film strained to the substrate. Indices are on the axes of each space group's standard setting. Each crystal was relaxed beforehand in r²SCAN+rVV10 in VASP. The learned potential PET-MAD ranked its faces and endings, and with D3 chose the arrangement, and but for magnetic metals and some other magnets set the film's thinning and inner displacements and each slab's far face, which DFT holds as they are. r²SCAN+rVV10 in our DFT code (PAW, 480 eV, dipole correction) relaxed up to 6 Å on each side of the interface, and the same atoms of each slab alone, for up to three pairs of endings. The values are those of the pair with the highest work of separation less the cost of its two cuts, which is the potential's less what the bare slabs gain in DFT. Band edges are those of the unstrained bulk crystals in HSE06, plus any spin–orbit shift from r²SCAN in VASP, lined up by the atoms' potentials in each slab's middle, and followed to the interface along any field there.", "check_against_measurements": {"summary": "The barriers were compared with published measurements on 249 pairs, whatever face was measured and with a pair's two barriers related by its measured gap, and were 0.45 eV off for electrons and 0.53 for holes (root mean square), with the largest misses on wide gaps. Their differences between two substrates under one metal beat predicting none, though for electrons only narrowly without the gaps of over 5 eV, but those between two metals on one substrate didn't: they were 0.44 eV off against 0.38, though 70% of those measured at 0.2 eV or more had the right sign. The works were compared with those of 62 pairs, mostly from liquid drops on ceramics or glass and then raised by 28% (the median by which the solid metals' calculated surface energies exceed their liquids' measured surface tensions), and were 0.76 J/m² too high on average, most of all on nitrides, SiC and diamond, and their differences were worse than predicting none (1.04 against 0.54 J/m²). The dipole is unchecked. Where two metals' barriers were calculated to differ by 0.65 eV or more, the measured difference was typically a third of that, so a ranking of metals is the calculation's, and may not hold in real contacts. The 25 electron barriers that were calculated at 0.6 eV or less, with 1.5 eV or more for holes, were 0.5 eV too low on average. About a fifth of the library was added after this comparison: most of its magnets, ordered alloys and semimetals, every crystal of over 24 atoms, and those with Pr, Nd or a noble gas. Eleven electron barriers with those metals, seven of them Cr's, were then 0.77 eV off, or 0.43 without Cr on BN, which was 2.2 eV too low. Three more were stopped unfinished.", "properties": {"electron barrier": {"bar": "missed, with an error in a change of substrate of 0.63 eV, against a bar of 0.40 and 1.31 for predicting no change", "least_change_taken_as_resolved": "0.65 eV"}, "hole barrier": {"bar": "missed, with an error in a change of substrate of 0.80 eV, against a bar of 0.40 and 1.71 for predicting no change", "least_change_taken_as_resolved": "0.8 eV"}}, "failed": {"a barrier's change between two metals on one substrate": "an error of 0.44 eV, against a bar of 0.40 and 0.38 for predicting no change", "work of separation": "an error in a change of 1.04 J/m², against a bar of 0.45 and 0.54 for predicting no change"}}, "known_limit": "Against measurements of liquid metals on crystals with a gap, this method's works of separation did worse than predicting no change. They are those of ideal, clean faces, and can be many times the measured ones, above all on diamond, SiC and nitrides. Our DFT code often warns that a k-mesh, which is shifted off Γ, lacks the crystal's symmetry. For 107 bulk crystals with that warning, the HSE06 gaps were within 0.1 eV of VASP's. Its effect on the slabs is untested.", "warnings": ["Nothing tests how far the two crystals would react in time, or whether this interface could be grown. Other faces, endings or oxygen contents can give very different values."], "substrate": {"formula": "AlP", "space_group": "F-43m", "lattice_lengths_A": [5.464, 5.464, 5.464], "face": "(110)", "cells_in_the_ending": 1, "outer_planes_before_relaxing": "AlP, AlP at 1.9 Å", "on_the_relaxed_bare_face": "each element's outermost atom lies at a depth of 0.0 Å for P and 0.6 Å for Al", "hse06_gap_eV": 2.27, "r2scan_rvv10_gap_without_spin_orbit_coupling_eV": 1.86, "spin_orbit_coupling_included": false, "bare_ionisation_energy_eV": 6.28, "bare_electron_affinity_eV": 4.02}, "film": {"formula": "Pd", "space_group": "Fm-3m", "lattice_lengths_A": [3.897, 3.897, 3.897], "face": "(110)", "cells_in_the_ending": 1, "outer_planes_before_relaxing": "Pd, Pd at 1.4 Å, Pd at 2.8 Å", "note": "The lattice lengths are the unstrained crystal's, and the bare levels the strained film's.", "bare_work_function_eV": 4.91}, "fit": "2 cells of Pd(110) on 1 of AlP(110), with [001] along [1-10], in 21.1 Å² and 38 atoms; the film is strained by −0.9% and −0.9% in the plane and +1.3% along its normal", "values": {"electron_barrier_eV": 1.06, "hole_barrier_eV": 1.2, "work_of_separation_J_per_m2": 2.82, "shortest_distance_across_A": 2.25, "interface_dipole_eV": -0.17}, "standard_errors": {}, "definitions": {"electron_barrier_eV": "The substrate's conduction edge less the Fermi level.", "hole_barrier_eV": "The Fermi level less the substrate's valence edge.", "work_of_separation_J_per_m2": "The energy to part the interface into two relaxed slabs, with the film still strained.", "shortest_distance_across_A": "The shortest distance between an atom of the substrate and one of the film.", "interface_dipole_eV": "How far joining raises the film's levels against the substrate's, from where a common vacuum level puts them."}, "search": ["the learned potential PET-MAD, with D3's dispersion, relaxed 32 placings, and has a work of separation of 2.89 J/m² for this one", "AlP ends, before relaxing and in one cell of its face, in AlP, AlP at 1.9 Å"], "other_endings": [], "bonding": "shortest distance across 2.25 Å (Pd–P, the film's atom first); contacts within 1.17 times their covalent radii and 0.7 Å of both atoms' shortest: Pd–P 9.5 per nm² at 2.25–2.32 Å, Pd–Al 9.5 per nm² at 2.49–2.50 Å", "structure": {"cell_A": [[3.863, 0.0, 0.0], [0.0, 5.464, 0.0], [0.0, 0.0, 44.8]], "symbols": "Al P Al P Al P Al P Al P Al P Al P Al P Al P Al P Pd Pd Pd Pd Pd Pd Pd Pd Pd Pd Pd Pd Pd Pd Pd Pd Pd Pd", "substrate_atoms": 20, "positions_from_the_learned_potential_A": [[1.93, 2.33, 7.9], [3.86, 1.22, 7.29], [3.86, 0.0, 9.32], [1.93, 4.1, 9.41], [1.93, 2.72, 11.35], [0.0, 1.34, 11.31], [0.0, 0.0, 13.26], [1.93, 4.1, 13.26], [1.93, 2.73, 15.19], [0.0, 1.37, 15.19], [0.0, 0.0, 17.12], [1.93, 4.1, 17.12], [1.93, 2.73, 19.05], [0.0, 1.37, 19.05], [0.0, 0.01, 20.99], [1.93, 4.11, 20.96], [1.94, 2.71, 22.84], [0.0, 1.37, 22.93], [3.86, 0.11, 24.94], [1.92, 4.06, 24.73], [1.93, 2.73, 37.51], [3.86, 4.1, 36.21], [1.92, 2.74, 34.79], [3.86, 4.1, 33.4], [1.92, 2.74, 32.04], [3.86, 4.1, 30.65], [1.92, 2.73, 29.27], [3.86, 4.08, 27.86], [1.93, 2.7, 26.5], [1.93, 0.0, 37.51], [3.86, 1.37, 36.21], [1.92, 0.0, 34.79], [3.86, 1.37, 33.4], [1.92, 0.0, 32.04], [3.86, 1.36, 30.64], [1.92, 5.45, 29.26], [3.86, 1.37, 27.86], [1.92, 0.05, 26.49]], "relaxed_positions_A": [[1.93, 2.33, 7.9], [3.86, 1.22, 7.29], [3.86, 0.0, 9.32], [1.93, 4.1, 9.41], [1.93, 2.72, 11.35], [0.0, 1.34, 11.31], [0.0, 0.0, 13.26], [1.93, 4.1, 13.26], [1.93, 2.73, 15.19], [0.0, 1.37, 15.19], [0.0, 0.0, 17.12], [1.93, 4.1, 17.12], [1.93, 2.73, 19.05], [0.0, 1.37, 19.05], [-0.0, 0.01, 20.99], [1.93, 4.11, 20.96], [1.93, 2.7, 22.85], [-0.0, 1.36, 22.94], [3.86, 0.06, 24.94], [1.92, 4.05, 24.76], [1.93, 2.72, 37.57], [3.86, 4.09, 36.28], [1.93, 2.72, 34.86], [3.86, 4.09, 33.47], [1.93, 2.72, 32.1], [3.86, 4.1, 30.71], [1.93, 2.73, 29.34], [3.86, 4.11, 27.91], [1.93, 2.75, 26.6], [1.93, -0.01, 37.57], [3.86, 1.36, 36.28], [1.93, -0.01, 34.86], [3.86, 1.36, 33.47], [1.93, -0.01, 32.1], [3.86, 1.36, 30.71], [1.93, 5.46, 29.31], [3.86, 1.38, 27.92], [1.93, 0.1, 26.52]], "largest_force_eV_per_A": 0.024}, "run_times": ["structure search with the learned potential PET-MAD and D3 (38 atoms): 67 s on 16 vCPUs (AMD EPYC).", "r²SCAN+rVV10 potentials and edges of a bulk crystal in our DFT code (2 atoms): 12 s on 16 vCPUs (AMD EPYC).", "HSE06 band edges of a bulk crystal in our DFT code (2 atoms): 4 s on 16 vCPUs (AMD EPYC).", "r²SCAN+rVV10 relaxation of a slab in our DFT code, 3 runs (18 to 38 atoms): 25 to 70 s each on 16 vCPUs (AMD EPYC).", "r²SCAN+rVV10 single point of a slab in our DFT code, 3 runs (18 to 38 atoms): 14 to 50 s each on 16 vCPUs (AMD EPYC)."]}